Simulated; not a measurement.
{"formula": "V3AsSe3", "space_group": "P6_3/m", "property": "altermagnetism and spin splitting", "method": {"name": "r²SCAN", "program": "dft", "known_error": "Its classing of a given order agreed with a second analysis for all 137 antiferromagnets in our tests, so it is as sure as the calculated order and structure."}, "notes": ["The remaining notes are on the crystal's structure and ground state.", "r²SCAN can give a metal moments that are too large, or that the real one lacks, and can choose the wrong order.", "r²SCAN's large moments on V made several metals' volumes over 5% too large in our tests."], "caution": "The crystal's structure or ground state is in some doubt; see the notes after the results.", "structure": {"cell": {"a": 9.663, "c": 3.551}, "sites": [["V", "6h", 0.4939, 0.1334, 0.25], ["As", "2c", "1/3", "2/3", 0.25], ["Se", "6h", 0.3486, 0.3028, 0.25]], "relaxed_in": "r²SCAN", "starting_structure": "a guess, made by putting other elements into a structure that a learned potential had relaxed, and scaling its cell"}, "values": {"is_altermagnet": false, "largest_spin_moment_within_a_sphere_μB": 1.64}, "ground_state": {"method": "r²SCAN", "program": "dft", "energy_above_hull_meV_per_atom": 59, "magnetic_order": "antiferromagnetic"}, "notes_on_the_results": {"notes": ["In the calculated order, spins are opposed in 2/3 of the V–V pairs at 3.14 Å and in half at 3.18 Å. The real crystal's pattern can be another.", "It isn't an altermagnet, since a translation takes one spin's atoms to the other's, which makes the two spins' bands the same at every k-point. None of the orders that were searched is one.", "The remaining notes are on the crystal's structure and ground state.", "A non-collinear magnetic order, of which none was calculated, is likely to be lower.", "In its magnetic order, a distortion strains the crystal by up to 0.8% and shifts atoms by up to 0.05 Å, which is averaged out in the structure that is given."]}}